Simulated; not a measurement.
{"formula": "Cs2CmNb2O7", "space_group": "Cmcm", "property": "magnetic ground state among collinear orders", "method": {"name": "r²SCAN", "program": "dft", "known_error": "On compounds of Ce, Yb and the actinides in our tests, it told rightly whether a magnet has a net moment or is an antiferromagnet in 29 of 41, and gave moments to 30 of 43 that have no magnetic order."}, "notes": ["The moments are spins alone, and a site's is that within a sphere whose radius is about 0.4 of its atom's shortest bond.", "The values with spin–orbit coupling rest on a further run, with no atom moved and the spins started along c. All the others leave it out.", "Nearly all the compounds of Cm from which the hull is built are copies of like elements' compounds, so a missing competing phase is likelier than usual.", "Without a U, r²SCAN can turn an insulating oxide or halide with moments into a metal.", "r²SCAN can choose the wrong magnetic order in a metal."], "caution": "Some of these results are doubtful; see the notes after them.", "structure": {"cell": {"a": 24.015, "b": 5.696, "c": 5.673}, "sites": [["Cs", "8g", 0.1907, 0.2232, 0.25], ["Cm", "4c", 0, 0.2495, 0.25], ["Nb", "8g", 0.086, 0.751, 0.25], ["O", "4c", 0, 0.8308, 0.25], ["O", "8e", 0.0861, 0, 0], ["O", "8e", 0.4378, 0, 0], ["O", "8g", 0.162, 0.7051, 0.25]], "relaxed_in": "r²SCAN", "starting_structure": "a guess, made by putting other elements into another crystal's structure, with its cell estimated from like compounds, by learned potentials and a fit to DFT's volumes"}, "values": {"magnetic_order": "antiferromagnetic", "kind_of_order_is_decided_in_this_method": true, "net_moment_μB_per_formula_unit": 0.0, "site_moments_μB": {"Cm": [6.43, -6.43], "Nb": [0.08, -0.08]}, "with_spin_orbit": {"sizes_of_spin_moments_μB": {"Cm": 6.26}}, "without_it_on_the_same_k_points": {"sizes_of_spin_moments_μB": {"Cm": 6.43}}, "list_of_orders": [{"order": "the ground state's order (spins opposed in half of the Cm–Cm pairs at 4.02 Å, all at 5.67 Å, all at 5.70 Å and half at 12.34 Å)", "energy_meV_per_magnetic_atom": -3.1}, {"order": "spins opposed in half of the Cm–Cm pairs at 4.02 Å, none at 5.67 Å, all at 5.70 Å and half at 12.34 Å", "energy_meV_per_magnetic_atom": -0.6}, {"order": "spins opposed in none of the Cm–Cm pairs at 4.02 Å, none at 5.67 Å, none at 5.70 Å and all at 12.34 Å", "energy_meV_per_magnetic_atom": 0.0}, {"order": "parallel spins", "energy_meV_per_magnetic_atom": 0}]}, "ground_state": {"method": "r²SCAN", "program": "dft", "energy_above_hull_meV_per_atom": 29}, "notes_on_the_results": {"notes": ["By their coarse meshes of k-points, the list's energies can be several meV off.", "Spins are opposed in half of the Cm–Cm pairs at 4.02 Å and in all at 5.67 Å. The spins form alternating (111) layers, 4.0 Å apart. The pairs that O bridges at over 140° are Cm–O–Cm at 5.67 Å (162°), all opposed.", "This is the lowest state found from 12 collinear starts. The list's distances and energies, per Cm, are from rougher runs with fewer k-points, on the structure relaxed from parallel spins. With the full k-points, and relaxed only where that promised a gain, this state lies 8.0 meV per Cm below parallel spins. Relaxing this order promised next to no gain, so its structure is the one to which the parallel start relaxed. The list leaves out further states, from +3.0 up.", "The ground state's Fermi level lies about 1.2 eV above a gap of about 2.4 eV, with 4 electrons between them for every 48 atoms."]}}